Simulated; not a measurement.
{"property": "nucleation of a metal on a surface: a small cluster, flat against heaped", "metal": "Bi", "atoms": 4, "substrate": "monolayer 1T-SnS₂", "series": ["Bi clusters on monolayer 1T-SnS₂, by the number of atoms", "Clusters of 4 atoms on monolayer 1T-SnS₂, by the metal", "Clusters of 4 Bi atoms, by the substrate"], "slab": "It's one free-standing layer. Its cell has 48 atoms.", "method": "Plane-wave PAW DFT, with a dipole correction, a 2×2 k-mesh and 0.03 eV of Gaussian smearing, from which the energies are extrapolated to none. r²SCAN+rVV10 (cutoff 450 eV) chose the structures. PBEsol (420 eV) and rev-vdW-DF2 (420 eV) relaxed those again wherever they give a value, with no wider search. Each of these has its own lattice constant. HSE06+D3(BJ) (420 eV) gives single points on r²SCAN+rVV10's structures. In the DFT code each final energy had a search for lower electronic states with collinear spins, which doesn't try every magnetic order. There is no spin–orbit, zero-point or thermal term, and no vibrations were calculated. The free atom is in each method's lowest state, which needn't be the real atom's.", "search": "The learned potentials PET-MAD-S v1.6.0 and PET-OMat-S v1.0.0 (with D3) and a third one relaxed 538 random, grown and altered starts, some of them as deep as the lone adatom, and any that split or came within 4.3 Å of its periodic image was dropped. r²SCAN+rVV10 at 450 eV on a 1×1 k-mesh shifted off Γ began to relax 19 of their low structures, and went on with 7, of which 4 had the full settings. A potential also chose some of the relaxations' steps, but every structure here ends on DFT's own forces (at most 0.06 eV/Å, or 0.08 in the other relaxed methods). The lone adatom was relaxed from a structure that another search had found.", "definitions": "A cluster is heaped if an atom sits on top of others, or stands over 1.2 Å above one and clearly further from the slab, so an upright one counts. Any other is called flat, and can be tilted, puckered or even three-dimensional. Either may be a saddle. One under which a bond of the slab has parted counts apart, as reacted. Reactions, alloying and defects weren't searched for. But for their difference, the energies are of the lower of flat and heaped, and a positive binding is a gain.", "known_errors": "This method missed our own marks against measurements. In r²SCAN+rVV10, dimers' binding on metals had a median error of 47% (0.09 eV; always guessing the measured median gives 34%), too strong in 6 of 14, with the right sign in 10 of 11 changes over 0.1 eV. Lone atoms' binding, nearly all on metals, had a median error of 26% (0.53 eV; always guessing the measured median gives 15%), too strong in 21 of 26, with the right sign in 48 of 62 changes over 0.1 eV. Whether the flat cluster of six is the lower gave the observed wetting in 50 of 59 pairs, and wrongly said 'wets' in 9 and 'does not wet' in 0, while guessing that metals alone are wetted gets 50. No nitride, silica or passivated face was among these. A search of twice the effort from another seed, on 25 random pairs of this sort, ended over 0.1 eV lower for 8 of 129 structures and as much higher for 1 (by at most 1.2 eV, or 11% of that one's binding against free atoms). It found 6 forms that the first hadn't, and missed 3. With a denser mesh (and a metal one layer thicker) or a wider sheet, the binding per atom of 12 clusters of four against free atoms moved by at most 0.09 eV (2%). Heaped less flat moved by at most 0.11 eV (10% of its mean size), but for one case whose new search missed the lowest heap, by 2.0 eV.", "doubts": ["Some of these results are doubtful; see the notes after them."], "energies_eV": {"heaped less flat, for the whole cluster (positive if flat is lower)": {"r²SCAN+rVV10": -1.49, "PBEsol": -1.1, "rev-vdW-DF2": -0.92, "HSE06+D3(BJ)": -1.38}, "binding per atom, against lone adatoms": {"r²SCAN+rVV10": 1.26, "PBEsol": 0.81, "HSE06+D3(BJ)": 1.22}, "binding of the last atom, against a lone adatom": {"r²SCAN+rVV10": 2.03, "PBEsol": 1.42}, "binding per atom, against free atoms": {"r²SCAN+rVV10": 2.11, "PBEsol": 2.49, "rev-vdW-DF2": 2.41, "HSE06+D3(BJ)": 2.32}, "binding against two clusters, of 2 and 2 atoms": {"r²SCAN+rVV10": 3.19, "PBEsol": 2.4, "rev-vdW-DF2": 2.07, "HSE06+D3(BJ)": 3.2}}, "agreement_on_the_sign": {"heaped less flat, for the whole cluster (positive if flat is lower)": "all 4 methods agree", "binding per atom, against lone adatoms": "all 3 methods agree"}, "structures_in_r²SCAN+rVV10": {"surface_cell_ang": [[14.62, 0.0], [7.31, 12.66]], "flat": {"shape": "planar", "raised_atoms": 0, "distances_between_neighbours_ang": [2.9, 2.9, 2.93, 3.07], "each_atom's_nearest_in_the_slab_ang": ["S 3.21", "S 3.28", "S 2.98, S 3.30", "S 2.95, S 3.35"], "heights_over_the_clean_slab's_highest_atom_but_H_ang": [3.12, 3.17, 2.54, 2.55], "largest_move_of_a_slab_atom_but_H_ang": 0.09, "bader_charge_e": 0.78, "atoms'_Hirshfeld_moments_muB": [0.0, 0.0, 0.0, 0.0], "moment_of_the_cell_muB": 0.0, "highest_filled_and_lowest_empty_level_on_the_mesh_from_the_vacuum_eV": [-4.77, -4.54], "binding_within_the_cluster_lifted_off_and_frozen_eV": 6.11, "binding_of_that_frozen_cluster_to_the_slab_eV": 0.84, "distance_to_its_periodic_image_ang": 10.7, "atoms_from_its_middle_ang": ["Bi 1.47 1.42 0.27", "Bi -1.46 1.41 0.33", "Bi 1.53 -1.42 -0.31", "Bi -1.54 -1.42 -0.30"], "nearest_slab_atoms_ang": ["S -0.04 -1.07 -2.81", "S 1.76 2.13 -2.85", "S -1.83 2.13 -2.85", "S 3.62 -1.01 -2.82", "S -3.70 -1.01 -2.82"]}, "heaped": {"shape": "three-dimensional", "raised_atoms": 1, "distances_between_neighbours_ang": [2.97, 2.97, 2.98, 2.99, 2.99, 2.99], "each_atom's_nearest_in_the_slab_ang": ["S 5.76", "S 3.72", "S 3.73", "S 3.73"], "heights_over_the_clean_slab's_highest_atom_but_H_ang": [5.72, 3.27, 3.28, 3.26], "largest_move_of_a_slab_atom_but_H_ang": 0.04, "bader_charge_e": 0.23, "atoms'_Hirshfeld_moments_muB": [0.0, 0.0, 0.0, 0.0], "moment_of_the_cell_muB": 0.0, "highest_filled_and_lowest_empty_level_on_the_mesh_from_the_vacuum_eV": [-5.31, -4.84], "binding_within_the_cluster_lifted_off_and_frozen_eV": 7.84, "binding_of_that_frozen_cluster_to_the_slab_eV": 0.61, "distance_to_its_periodic_image_ang": 11.6, "atoms_from_its_middle_ang": ["Bi 0.01 0.00 1.84", "Bi 0.00 -1.72 -0.61", "Bi -1.49 0.86 -0.60", "Bi 1.48 0.86 -0.62"], "nearest_slab_atoms_ang": ["S -0.03 0.00 -3.92", "S 3.63 0.00 -3.88", "S 1.80 3.16 -3.88", "S 1.80 -3.17 -3.88", "S -1.85 3.16 -3.88", "S -1.85 -3.17 -3.88", "S -3.68 0.00 -3.88"]}}, "states_in_HSE06+D3(BJ)": {"flat": {"moment_of_the_cell_muB": 0.0, "highest_filled_and_lowest_empty_level_on_the_mesh_from_the_vacuum_eV": [-4.8, -4.37]}, "heaped": {"moment_of_the_cell_muB": 0.0, "highest_filled_and_lowest_empty_level_on_the_mesh_from_the_vacuum_eV": [-5.46, -4.72]}, "clean slab": {"band_edges_from_the_vacuum_on_a_3x3_mesh_through_Gamma_eV": [-7.41, -4.94]}, "D3's_part_of_heaped_less_flat_which_can_jump_with_coordination_eV": 0.52}, "lone_adatom": {"binding_against_the_free_atom_eV": {"r²SCAN+rVV10": 0.85, "PBEsol": 1.67, "HSE06+D3(BJ)": 1.1}, "in_r²SCAN+rVV10": {"each_atom's_nearest_in_the_slab_ang": ["S 2.67, S 2.67, S 2.67, Sn 2.86"], "heights_over_the_clean_slab's_highest_atom_but_H_ang": [0.85], "largest_move_of_a_slab_atom_but_H_ang": 0.56, "bader_charge_e": 1.01, "atoms'_Hirshfeld_moments_muB": [0.0], "moment_of_the_cell_muB": 0.0, "work_function_eV": 4.75}}, "free_atom's_unpaired_electrons": {"r²SCAN+rVV10": 3.0, "PBEsol": 3.0, "rev-vdW-DF2": 3.0, "HSE06+D3(BJ)": 3.0}, "clean_slab_in_r²SCAN+rVV10": {"band_edges_from_the_vacuum_on_a_3x3_mesh_through_Gamma_eV": [-7.12, -5.16]}, "other_runs": "Those of the lone adatom, the clean slab and the other references are in this pair's record of two atoms, and each smaller cluster's in its own.", "notes_on_the_results": {"doubts": ["The program questioned the state or energy of the lone adatom in HSE06+D3(BJ) (excitonic_instability)."]}, "run_times": ["relaxations with a learned potential, and not DFT, 5 runs (52 atoms): 1 to 11 s each on one shared H100.", "search for a cluster's structures on the learned potential PET-MAD-S v1.6.0 (52 atoms): 184 s on 8 vCPUs (AMD EPYC).", "search for a cluster's structures on the learned potential PET-OMat-S v1.0.0 (52 atoms): 260 s on 8 vCPUs (AMD EPYC).", "r²SCAN+rVV10 points of a first look at a cluster, in the DFT code, 8 runs (52 atoms): 11 to 17 s each on one H100.", "r²SCAN+rVV10 points of a first look at a cluster (first steps chosen on PET-OMat-S v1.0.0, corrected to them), in the DFT code, 4 runs (52 atoms): 16 to 28 s each on one H100.", "r²SCAN+rVV10 points of a first look at a cluster (first steps chosen on PET-MAD-S v1.6.0, corrected to them), in the DFT code, 7 runs (52 atoms): 17 to 26 s each on one H100.", "r²SCAN+rVV10 points that relax a cluster (first steps chosen on PET-MAD-S v1.6.0, corrected to them), in the DFT code, 2 runs (52 atoms): 24 to 47 s each on one H100.", "r²SCAN+rVV10 points that relax a cluster, in the DFT code, 4 runs (52 atoms): 9 to 35 s each on one H100.", "r²SCAN+rVV10 points that relax a cluster (first steps chosen on PET-OMat-S v1.0.0, corrected to them), in the DFT code (52 atoms): 13 s on one H100.", "r²SCAN+rVV10 points that relax a cluster, with the search for lower states, in the DFT code, 3 runs (52 atoms): 16 to 26 s each on one H100.", "r²SCAN+rVV10 points that relax a cluster, with the search for lower states (first steps chosen on PET-MAD-S v1.6.0, corrected to them), in the DFT code (52 atoms): 22 s on one H100.", "search for a cluster's structures at the lone adatom's depth, on the learned potential PET-MAD-S v1.6.0 (52 atoms): 76 s on 16 vCPUs (Intel Xeon).", "search for a cluster's structures at the lone adatom's depth, on the learned potential PET-OMat-S v1.0.0 (52 atoms): 67 s on 16 vCPUs (Intel Xeon).", "PBEsol points that relax a cluster, with the search for lower states, in the DFT code, 2 runs (52 atoms): 14 to 17 s each on one H100.", "rev-vdW-DF2 points that relax a cluster, with the search for lower states, in the DFT code, 2 runs (52 atoms): 16 to 17 s each on one H100.", "HSE06+D3(BJ) single point of a cluster on its slab, with the search for lower states, in the DFT code, 2 runs (52 atoms): 29 s each on one H100.", "r²SCAN+rVV10 single points of a cluster lifted off its slab, with the search for lower states, in the DFT code, 2 runs (4 atoms): 10 to 12 s each on one H100."]}